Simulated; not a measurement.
{"formula": "Hf5Sn3S", "space_group": "P6_3/mcm", "property": "Bader charges", "method": {"name": "r²SCAN, with Bader's analysis of the density", "program": "our DFT code", "known_error": "In our tests on over 100 crystals, our DFT code's and VASP's mean charges of an element differed by 0.01 e in the median, and by about 0.3 e at most, in perchlorates, where our DFT code's match a calculation with all the electrons."}, "notes": ["Sites are numbered by element in the order of the structure's list, and are given only where an element's atoms differ by 0.05 e or more.", "A Bader charge is not an oxidation state: in a salt it's usually smaller, and in an alloy it also counts how the atoms share the space.", "Our own script averages the atoms' charges, and gives any maximum of the density on a bond between two like atoms of a non-metal or metalloid to those atoms.", "Electrons between the atoms, as in an electride, count as an atom's unless the density has a maximum there.", "The values leave out spin–orbit coupling."], "values": {"mean_charges_e": {"Hf": 1.23, "Sn": -1.55, "S": -1.5}, "charges_of_unlike_sites_e": {"Hf1": 1.02, "Hf2": 1.37}, "mean_basin_volumes_Å3": {"Hf": 16.2, "Sn": 27.6, "S": 19.1}}, "structure": {"cell": {"a": 8.451, "c": 5.908}, "sites": [["Hf", "4d", "1/3", "2/3", 0], ["Hf", "6g", 0.2551, 0, 0.25], ["Sn", "6g", 0.6017, 0, 0.25], ["S", "2b", 0, 0, 0]], "relaxed_in": "r²SCAN", "starting_structure": "a guess, made by putting other elements into another crystal's structure, and relaxing or resizing it with learned potentials"}, "ground_state": {"method": "r²SCAN", "program": "our DFT code", "energy_above_hull_meV_per_atom": 0, "magnetic_order": "none"}, "run_times": {"this_property": ["Our DFT code, r²SCAN single point with Bader charges (18 atoms, 324 k-points): 30 s on 16 vCPUs (Intel Xeon)."]}}